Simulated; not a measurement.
{"material": "P4/nmm WO₃(001) on R-3m B₆O(01-12)", "family": "junctions of semiconductors and insulators", "design": {"substrate": "B6O", "film": "WO3", "fit": 1}, "method": "One abrupt interface between two stoichiometric slabs in vacuum, at 0 K, with the film strained to the substrate. Indices are on the axes of each space group's standard setting. Each crystal was relaxed beforehand in r²SCAN+rVV10 in VASP. The learned potential PET-MAD ranked its faces and endings, and with D3 chose the arrangement, and but for magnetic metals and some other magnets set the film's thinning and inner displacements and each slab's far face, which DFT holds as they are. r²SCAN+rVV10 in our DFT code (PAW, 480 eV, dipole correction) relaxed up to 6 Å on each side of the interface, and the same atoms of each slab alone, for up to three pairs of endings. The values are those of the pair with the highest work of separation less the cost of its two cuts, which is the potential's less what the bare slabs gain in DFT. Band edges are those of the unstrained bulk crystals in HSE06, plus any spin–orbit shift from r²SCAN in VASP, lined up by the atoms' potentials in each slab's middle, and followed to the interface along any field there.", "check_against_measurements": {"summary": "The valence offsets were compared with published measurements on 103 pairs, whatever face was measured, and the conduction offsets on 40, many of them derived from measured gaps. They were 0.91 and 0.93 eV off (root mean square). Half of the valence offsets were within 0.38 eV, but 19 missed by over 1 eV, and the worst by 3.9 eV. Sorted afterwards, those with a face that is said to be made neutral by a partly filled plane, or with a warning of a field, did no better than predicting no change, and those with a gap of over 6 eV were about 1.2 eV off. The work and the dipole are unchecked. About a fifth of the library was added after this comparison: most of its magnets, ordered alloys and semimetals, every crystal of over 24 atoms, and those with Pr, Nd or a noble gas.", "properties": {"valence offset": {"bar": "missed, with a mean error in a change of 0.92 eV, against a bar of 0.35 and 1.76 for predicting no change", "least_change_taken_as_resolved": "0.95 eV"}, "conduction offset": {"bar": "missed, with a mean error in a change of 0.70 eV, against a bar of 0.35 and 1.42 for predicting no change", "least_change_taken_as_resolved": "0.95 eV"}}}, "warnings": ["Nothing tests how far the two crystals would react in time, or whether this interface could be grown. Other faces, endings or oxygen contents can give very different values."], "caution": "Some of these results are doubtful; see the notes after them.", "substrate": {"formula": "B6O", "space_group": "R-3m", "lattice_lengths_A": [5.373, 5.373, 12.259], "face": "(01-12)", "cells_in_the_ending": 1, "outer_planes_before_relaxing": "B₃, O at 0.6 Å, B₂ at 1.0 Å, B₂ at 1.5 Å", "on_the_relaxed_bare_face": "each element's outermost atom lies at a depth of 0.0 Å for B and 0.5 Å for O", "hse06_gap_eV": 2.8, "r2scan_rvv10_gap_without_spin_orbit_coupling_eV": 2.11, "spin_orbit_coupling_included": false, "bare_ionisation_energy_eV": 6.37, "bare_electron_affinity_eV": 3.56}, "film": {"formula": "WO3", "space_group": "P4/nmm", "lattice_lengths_A": [5.302, 5.302, 3.92], "face": "(001)", "cells_in_the_ending": 1, "outer_planes_before_relaxing": "O, WO₄ at 2.0 Å, W at 2.3 Å (the cut goes through a plane of O₂, and leaves it partly filled, with O)", "on_the_relaxed_bare_face": "each element's outermost atom lies at a depth of 0.0 Å for O and 1.7 Å for W", "note": "The lattice lengths are the unstrained crystal's, and the bare levels the strained film's.", "hse06_gap_eV": 1.66, "r2scan_rvv10_gap_without_spin_orbit_coupling_eV": 0.94, "spin_orbit_coupling_included": true, "bare_ionisation_energy_eV": 8.67, "bare_electron_affinity_eV": 7.0}, "fit": "1 cell of WO₃(001) on 1 of B₆O(01-12), with [010] along [01-1-1], in 27.6 Å² and 118 atoms; the film is strained by +1.3% and −3.2% in the plane and +1.4% along its normal", "values": {"valence_offset_eV": -1.85, "conduction_offset_eV": -2.99, "work_of_separation_J_per_m2": 1.53, "shortest_distance_across_A": 1.4, "interface_dipole_eV": 0.45, "alignment": "a broken gap (type III), with the lower conduction edge in WO₃ and the higher valence edge in B₆O"}, "standard_errors": {"valence_offset_eV": 0.2, "conduction_offset_eV": 0.2, "interface_dipole_eV": 0.2}, "definitions": {"valence_offset_eV": "The film's valence edge less the substrate's.", "conduction_offset_eV": "The film's conduction edge less the substrate's.", "work_of_separation_J_per_m2": "The energy to part the interface into two relaxed slabs, with the film still strained.", "shortest_distance_across_A": "The shortest distance between an atom of the substrate and one of the film.", "interface_dipole_eV": "How far joining raises the film's levels against the substrate's, from where a common vacuum level puts them.", "standard_errors": "Rough allowances for tied endings, a field in a slab, charge in r²SCAN's bands or a semimetal's gap on the k-mesh. They aren't statistical, and leave out the method's own error."}, "search": ["the learned potential PET-MAD, with D3's dispersion, relaxed 32 placings, and has a work of separation of 2.08 J/m² for this one", "B₆O ends, before relaxing and in one cell of its face, in B₃, O at 0.6 Å, B₂ at 1.0 Å, B₂ at 1.5 Å", "WO₃ ends, before relaxing and in one cell of its face, in O, WO₄ at 2.0 Å, W at 2.3 Å (the cut goes through a plane of O₂, and leaves it partly filled, with O)"], "other_endings": [], "bonding": "shortest distance across 1.40 Å (O–B, the film's atom first); contacts within 1.17 times their covalent radii and 0.7 Å of both atoms' shortest: O–B 3.6 per nm² at 1.40 Å, W–B 3.6 per nm² at 2.57 Å", "structure": {"cell_A": [[5.13, 0.0, 0.0], [0.0, 5.373, 0.0], [0.0, 0.0, 56.0]], "symbols": "B B B O B B B B B B O B B B B B B O B B B B B B O B B B B B B O B B B B B B O B B B B B B O B B B B B B O B B B B B B O B B B B B B O B B B O W O O O O W O O W O O O O W O O W O O O O W O O W O O O O W O O W O O O O W O O W O O O O W O", "substrate_atoms": 70, "positions_from_the_learned_potential_A": [[0.87, 2.69, 7.02], [2.25, 1.88, 7.28], [2.25, 3.5, 7.29], [0.12, 0.0, 7.59], [0.74, 1.2, 7.95], [0.74, 4.17, 7.95], [3.31, 2.69, 8.38], [4.96, 2.69, 8.41], [2.32, 4.12, 8.88], [2.32, 1.25, 8.88], [2.94, 0.0, 9.34], [0.78, 3.56, 9.65], [0.78, 1.81, 9.65], [2.29, 2.69, 9.9], [3.66, 0.0, 10.63], [0.05, 4.48, 10.86], [0.05, 0.9, 10.86], [3.0, 2.69, 11.21], [3.64, 3.96, 11.65], [3.64, 1.41, 11.65], [0.98, 0.0, 12.09], [2.67, 0.0, 12.12], [0.01, 1.41, 12.56], [0.01, 3.96, 12.56], [0.63, 2.69, 13.01], [3.6, 0.89, 13.35], [3.6, 4.48, 13.35], [5.11, 0.0, 13.6], [1.34, 2.69, 14.32], [2.86, 1.8, 14.57], [2.86, 3.58, 14.57], [0.69, 0.0, 14.91], [1.32, 1.27, 15.36], [1.32, 4.1, 15.36], [3.79, 2.69, 15.8], [0.35, 2.69, 15.83], [2.82, 4.1, 16.27], [2.82, 1.27, 16.27], [3.44, 0.0, 16.71], [1.28, 3.58, 17.06], [1.28, 1.8, 17.06], [2.8, 2.69, 17.31], [4.15, 0.0, 18.02], [0.54, 4.48, 18.27], [0.54, 0.89, 18.27], [3.51, 2.69, 18.61], [4.13, 3.96, 19.06], [4.13, 1.41, 19.06], [1.47, 0.0, 19.5], [3.16, 0.0, 19.53], [0.5, 1.41, 19.97], [0.5, 3.96, 19.97], [1.14, 2.69, 20.39], [4.09, 0.9, 20.77], [4.09, 4.48, 20.77], [0.47, 5.37, 21.0], [1.84, 2.68, 21.71], [3.35, 1.81, 21.98], [3.36, 3.57, 21.98], [1.2, 5.37, 22.29], [1.84, 1.27, 22.71], [1.81, 4.1, 22.73], [4.27, 2.68, 23.25], [0.81, 2.67, 23.2], [3.35, 4.13, 23.7], [3.38, 1.21, 23.69], [3.92, 5.36, 24.05], [1.89, 3.4, 24.29], [1.79, 1.7, 24.4], [3.3, 2.68, 24.8], [3.7, 3.01, 48.98], [3.71, 3.0, 47.3], [2.51, 4.5, 47.01], [2.28, 1.76, 46.98], [4.88, 1.5, 47.02], [5.12, 4.25, 46.99], [1.14, 0.32, 46.57], [3.7, 3.01, 44.88], [1.13, 0.32, 44.86], [3.71, 3.01, 43.14], [2.51, 4.44, 42.85], [2.31, 1.76, 42.84], [4.88, 1.56, 42.85], [5.08, 4.25, 42.85], [1.14, 0.32, 42.56], [3.7, 3.0, 40.91], [1.14, 0.32, 40.81], [3.71, 3.01, 39.16], [2.51, 4.44, 38.88], [2.31, 1.76, 38.87], [4.88, 1.56, 38.87], [5.08, 4.25, 38.87], [1.14, 0.32, 38.58], [3.7, 3.0, 36.93], [1.14, 0.32, 36.84], [3.71, 3.01, 35.19], [2.51, 4.44, 34.9], [2.31, 1.76, 34.9], [4.88, 1.56, 34.9], [5.08, 4.25, 34.9], [1.14, 0.32, 34.61], [3.7, 3.0, 32.96], [1.14, 0.32, 32.86], [3.71, 3.01, 31.21], [2.51, 4.44, 30.93], [2.31, 1.76, 30.92], [4.88, 1.56, 30.93], [5.08, 4.25, 30.92], [1.13, 0.31, 30.74], [3.8, 3.11, 29.0], [1.04, 0.25, 28.94], [3.37, 3.08, 27.29], [2.54, 4.66, 27.04], [1.95, 2.02, 27.33], [4.52, 1.39, 27.12], [5.11, 4.12, 26.78], [0.81, 0.33, 27.0], [1.19, 0.76, 25.24]], "relaxed_positions_A": [[0.87, 2.69, 7.02], [2.25, 1.88, 7.28], [2.25, 3.5, 7.29], [0.12, 0.0, 7.59], [0.74, 1.2, 7.95], [0.74, 4.17, 7.95], [3.31, 2.69, 8.38], [4.96, 2.69, 8.41], [2.32, 4.12, 8.88], [2.32, 1.25, 8.88], [2.94, 0.0, 9.34], [0.78, 3.56, 9.65], [0.78, 1.81, 9.65], [2.29, 2.69, 9.9], [3.66, 0.0, 10.63], [0.05, 4.48, 10.86], [0.05, 0.9, 10.86], [3.0, 2.69, 11.21], [3.64, 3.96, 11.65], [3.64, 1.41, 11.65], [0.98, 0.0, 12.09], [2.67, 0.0, 12.12], [0.01, 1.41, 12.56], [0.01, 3.96, 12.56], [0.63, 2.69, 13.01], [3.6, 0.89, 13.35], [3.6, 4.48, 13.35], [5.11, 0.0, 13.6], [1.34, 2.69, 14.32], [2.86, 1.8, 14.57], [2.86, 3.58, 14.57], [0.69, 0.0, 14.91], [1.32, 1.27, 15.36], [1.32, 4.1, 15.36], [3.79, 2.69, 15.8], [0.35, 2.69, 15.83], [2.82, 4.1, 16.27], [2.82, 1.27, 16.27], [3.44, 0.0, 16.71], [1.28, 3.58, 17.06], [1.28, 1.8, 17.06], [2.8, 2.69, 17.31], [4.15, 0.0, 18.02], [0.54, 4.48, 18.27], [0.54, 0.89, 18.27], [3.51, 2.69, 18.61], [4.13, 3.96, 19.06], [4.13, 1.41, 19.06], [1.47, 0.0, 19.5], [3.16, 0.0, 19.53], [0.5, 1.41, 19.97], [0.5, 3.96, 19.97], [1.13, 2.69, 20.42], [4.1, 0.89, 20.77], [4.1, 4.48, 20.76], [0.48, 5.37, 21.01], [1.85, 2.68, 21.72], [3.37, 1.81, 21.99], [3.37, 3.56, 21.98], [1.2, 5.36, 22.3], [1.84, 1.25, 22.72], [1.83, 4.1, 22.74], [4.27, 2.67, 23.26], [0.83, 2.67, 23.23], [3.36, 4.13, 23.71], [3.37, 1.2, 23.71], [3.92, 5.35, 24.1], [1.89, 3.42, 24.32], [1.8, 1.71, 24.4], [3.28, 2.67, 24.78], [3.62, 3.01, 48.99], [3.64, 3.01, 47.31], [2.44, 4.5, 47.02], [2.2, 1.76, 46.99], [4.8, 1.51, 47.02], [5.04, 4.25, 47.0], [1.07, 0.32, 46.58], [3.63, 3.01, 44.89], [1.06, 0.32, 44.86], [3.63, 3.01, 43.15], [2.44, 4.45, 42.86], [2.24, 1.76, 42.85], [4.81, 1.56, 42.86], [5.01, 4.25, 42.86], [1.07, 0.33, 42.57], [3.63, 3.01, 40.92], [1.06, 0.32, 40.82], [3.63, 3.01, 39.17], [2.44, 4.45, 38.88], [2.24, 1.76, 38.88], [4.81, 1.56, 38.88], [5.01, 4.25, 38.88], [1.07, 0.33, 38.59], [3.63, 3.01, 36.94], [1.06, 0.32, 36.85], [3.63, 3.01, 35.2], [2.44, 4.45, 34.91], [2.24, 1.76, 34.9], [4.81, 1.56, 34.91], [5.01, 4.25, 34.91], [1.07, 0.33, 34.62], [3.63, 3.01, 32.97], [1.06, 0.32, 32.87], [3.63, 3.01, 31.22], [2.44, 4.45, 30.94], [2.24, 1.76, 30.93], [4.81, 1.56, 30.93], [5.01, 4.25, 30.93], [1.05, 0.32, 30.71], [3.76, 3.09, 29.04], [0.94, 0.26, 28.94], [3.31, 3.09, 27.31], [2.47, 4.67, 27.08], [1.89, 2.03, 27.34], [4.46, 1.41, 27.12], [5.02, 4.14, 26.79], [0.74, 0.34, 26.96], [1.16, 0.78, 25.24]], "largest_force_eV_per_A": 0.069}, "notes_on_the_results": {"warnings": ["The slab of B₆O carries a field, by which its levels are put 0.13 eV higher at the interface than in its middle. The values are less sure for that.", "The slab of WO₃ carries a field, by which its levels are put 0.15 eV lower at the interface than in its middle. The values are less sure for that.", "WO₃'s bare levels, and so the dipole, are those of its partly filled plane, and may be far from a real surface's. So may the line-up, where the crystals hardly bond.", "In r²SCAN's narrower gaps the two crystals' bands overlap, so charge that passes between them may make the offsets too small.", "In the joined cell, through much of the slab of WO₃, some distances between neighbours have changed by about 0.3 Å beyond any strain, so it may no longer have the structure that is named."]}, "run_times": ["structure search with the learned potential PET-MAD and D3 (118 atoms): 371 s on 16 vCPUs (AMD EPYC).", "r²SCAN+rVV10 potentials and edges of a bulk crystal in our DFT code, 2 runs (8 to 14 atoms): 4 to 8 s each on 16 vCPUs (AMD EPYC, Intel Xeon).", "HSE06 band edges of a bulk crystal in our DFT code, 2 runs (8 to 14 atoms): 5 to 8 s each on 16 vCPUs (AMD EPYC, Intel Xeon).", "r²SCAN+rVV10 relaxation of a slab in our DFT code, 3 runs (48 to 118 atoms): 78 to 190 s each on 16 vCPUs (AMD EPYC, Intel Xeon).", "r²SCAN+rVV10 single point of a slab in our DFT code, 3 runs (48 to 118 atoms): 12 to 77 s each on 16 vCPUs (AMD EPYC)."]}